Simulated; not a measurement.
{"material": "P6₃/mmc Zr₃Al₃C₅(0001) on F-43m CdTe(111)B", "family": "metals on semiconductors and insulators", "design": {"substrate": "CdTe", "film": "Zr3Al3C5", "fit": 1}, "method": "One abrupt interface between two stoichiometric slabs in vacuum, at 0 K, with the film strained to the substrate. Indices are on the axes of each space group's standard setting. Each crystal was relaxed beforehand in r²SCAN+rVV10 in VASP. The learned potential PET-MAD ranked its faces and endings, and with D3 chose the arrangement, and but for magnetic metals and some other magnets set the film's thinning and inner displacements and each slab's far face, which DFT holds as they are. r²SCAN+rVV10 in our DFT code (PAW, 480 eV, dipole correction) relaxed up to 6 Å on each side of the interface, and the same atoms of each slab alone, for up to three pairs of endings. The values are those of the pair with the highest work of separation less the cost of its two cuts, which is the potential's less what the bare slabs gain in DFT. Band edges are those of the unstrained bulk crystals in HSE06, plus any spin–orbit shift from r²SCAN in VASP, lined up by the atoms' potentials in each slab's middle, and followed to the interface along any field there.", "check_against_measurements": {"summary": "The barriers were compared with published measurements on 249 pairs, whatever face was measured and with a pair's two barriers related by its measured gap, and were 0.45 eV off for electrons and 0.53 for holes (root mean square), with the largest misses on wide gaps. Their differences between two substrates under one metal beat predicting none, though for electrons only narrowly without the gaps of over 5 eV, but those between two metals on one substrate didn't: they were 0.44 eV off against 0.38, though 70% of those measured at 0.2 eV or more had the right sign. The works were compared with those of 62 pairs, mostly from liquid drops on ceramics or glass and then raised by 28% (the median by which the solid metals' calculated surface energies exceed their liquids' measured surface tensions), and were 0.76 J/m² too high on average, most of all on nitrides, SiC and diamond, and their differences were worse than predicting none (1.04 against 0.54 J/m²). The dipole is unchecked. Where two metals' barriers were calculated to differ by 0.65 eV or more, the measured difference was typically a third of that, so a ranking of metals is the calculation's, and may not hold in real contacts. The 25 electron barriers that were calculated at 0.6 eV or less, with 1.5 eV or more for holes, were 0.5 eV too low on average. About a fifth of the library was added after this comparison: most of its magnets, ordered alloys and semimetals, every crystal of over 24 atoms, and those with Pr, Nd or a noble gas. Eleven electron barriers with those metals, seven of them Cr's, were then 0.77 eV off, or 0.43 without Cr on BN, which was 2.2 eV too low. Three more were stopped unfinished.", "properties": {"electron barrier": {"bar": "missed, with an error in a change of substrate of 0.63 eV, against a bar of 0.40 and 1.31 for predicting no change", "least_change_taken_as_resolved": "0.65 eV"}, "hole barrier": {"bar": "missed, with an error in a change of substrate of 0.80 eV, against a bar of 0.40 and 1.71 for predicting no change", "least_change_taken_as_resolved": "0.8 eV"}}, "failed": {"a barrier's change between two metals on one substrate": "an error of 0.44 eV, against a bar of 0.40 and 0.38 for predicting no change", "work of separation": "an error in a change of 1.04 J/m², against a bar of 0.45 and 0.54 for predicting no change"}}, "known_limit": "Against measurements of liquid metals on crystals with a gap, this method's works of separation did worse than predicting no change. They are those of ideal, clean faces, and can be many times the measured ones, above all on diamond, SiC and nitrides. Our DFT code often warns that a k-mesh, which is shifted off Γ, lacks the crystal's symmetry. For 107 bulk crystals with that warning, the HSE06 gaps were within 0.1 eV of VASP's. Its effect on the slabs is untested.", "warnings": ["Nothing tests how far the two crystals would react in time, or whether this interface could be grown. Other faces, endings or oxygen contents can give very different values."], "caution": "Some of these results are doubtful; see the notes after them.", "substrate": {"formula": "CdTe", "space_group": "F-43m", "lattice_lengths_A": [6.527, 6.527, 6.527], "face": "(111)B", "cells_in_the_ending": 4, "outer_planes_before_relaxing": "Te₃, Cd₄ at 0.9 Å", "on_the_relaxed_bare_face": "each element's outermost atom lies at a depth of 0.0 Å for Te and 1.2 Å for Cd", "hse06_gap_eV": 1.29, "r2scan_rvv10_gap_without_spin_orbit_coupling_eV": 1.17, "spin_orbit_coupling_included": true, "bare_ionisation_energy_eV": 5.95, "bare_electron_affinity_eV": 4.66}, "film": {"formula": "Zr3Al3C5", "space_group": "P6_3/mmc", "lattice_lengths_A": [3.344, 3.344, 27.586], "face": "(0001)", "cells_in_the_ending": 1, "outer_planes_before_relaxing": "Al, C at 0.7 Å, Zr at 2.3 Å", "on_the_relaxed_bare_face": "each element's outermost atom lies at a depth of 0.0 Å for Al, 0.4 Å for C and 2.2 Å for Zr", "note": "The lattice lengths are the unstrained crystal's, and the bare levels the strained film's.", "bare_work_function_eV": 2.89}, "fit": "7 cells of Zr₃Al₃C₅(0001) on 4 of CdTe(111)B, with [1-540] along [10-1], in 73.8 Å² and 125 atoms; the film is strained by +4.3% and +4.3% in the plane and −2.2% along its normal", "values": {"electron_barrier_eV": 0.89, "hole_barrier_eV": 0.4, "work_of_separation_J_per_m2": 1.27, "shortest_distance_across_A": 2.6, "interface_dipole_eV": -2.66}, "standard_errors": {}, "definitions": {"electron_barrier_eV": "The substrate's conduction edge less the Fermi level.", "hole_barrier_eV": "The Fermi level less the substrate's valence edge.", "work_of_separation_J_per_m2": "The energy to part the interface into two relaxed slabs, with the film still strained.", "shortest_distance_across_A": "The shortest distance between an atom of the substrate and one of the film.", "interface_dipole_eV": "How far joining raises the film's levels against the substrate's, from where a common vacuum level puts them."}, "search": ["the learned potential PET-MAD, with D3's dispersion, relaxed 64 placings of 4 pairs of endings, and has a work of separation of 1.24 J/m² for this one", "CdTe(111)B is made neutral by a partly filled outer plane, and ends, before relaxing and in 4 cells of its face, in Te₃, Cd₄ at 0.9 Å", "Zr₃Al₃C₅ ends, before relaxing and in one cell of its face, in Al, C at 0.7 Å, Zr at 2.3 Å"], "other_endings": ["in the same DFT with CdTe ending in Cd, Te₄ at 2.8 Å, which ranks 0.20 J/m² behind: electron barrier −0.21 eV, hole barrier 1.51 eV, dipole −0.84 eV and work of separation 0.94 J/m², with a bare ionisation energy of 5.24 eV for CdTe and Al–Cd nearest across (its joined cell's furthest atom, of Cd, moved 2.69 Å; less sure, for charge in r²SCAN's own bands, a negative barrier, a rearranged joined cell and a rearranged bare slab)", "in the same DFT with CdTe ending in Cd, Te₄ at 2.8 Å and Zr₃Al₃C₅ ending in AlC, Al at 2.0 Å, C at 2.7 Å, which ranks 0.50 J/m² behind: electron barrier 1.32 eV, hole barrier −0.03 eV, dipole −0.41 eV and work of separation 0.63 J/m², with a bare ionisation energy of 5.24 eV for CdTe, a bare work function of 4.85 eV for Zr₃Al₃C₅ and C–Cd nearest across (its joined cell's furthest atom, of Cd, moved 0.93 Å; less sure, for charge in r²SCAN's own bands, a negative barrier and a rearranged bare slab)"], "bonding": "shortest distance across 2.60 Å (Al–Te, the film's atom first); contacts within 1.17 times their covalent radii and 0.7 Å of both atoms' shortest: Al–Te 4.1 per nm² at 2.60–2.62 Å, Al–Cd 4.1 per nm² at 2.68–2.76 Å", "structure": {"cell_A": [[9.23, 0.0, 0.0], [4.615, 7.994, 0.0], [0.0, 0.0, 50.4]], "symbols": "Te Cd Cd Cd Cd Te Te Te Te Cd Cd Cd Cd Te Te Te Te Cd Cd Cd Cd Te Te Te Te Cd Cd Cd Cd Te Te Te Te Cd Cd Cd Cd Te Te Te Te Cd Cd Cd Cd Te Te Te Al C Al C Zr C Zr C Zr C Al Al C Al C Zr C Zr C Zr C Al Al C Al C Zr C Zr C Zr C Al Al C Al C Zr C Zr C Zr C Al Al C Al C Zr C Zr C Zr C Al Al C Al C Zr C Zr C Zr C Al Al C Al C Zr C Zr C Zr C Al", "substrate_atoms": 48, "positions_from_the_learned_potential_A": [[2.31, 4.0, 7.44], [2.31, 1.56, 9.13], [4.42, 5.21, 9.14], [6.93, 1.34, 10.25], [9.44, 5.22, 9.14], [4.59, 2.68, 10.46], [6.93, 6.67, 9.8], [9.26, 2.68, 10.46], [11.54, 6.64, 10.45], [4.62, 2.66, 13.23], [6.92, 6.66, 13.23], [9.23, 2.66, 13.23], [11.54, 6.66, 13.23], [6.92, 4.0, 14.17], [4.62, -0.0, 14.17], [2.31, 4.0, 14.17], [0.0, 0.0, 14.17], [6.92, 4.0, 17.0], [4.62, -0.0, 17.0], [2.31, 4.0, 17.0], [0.0, 0.0, 17.0], [9.23, 5.33, 17.94], [6.92, 1.33, 17.94], [4.62, 5.33, 17.94], [2.31, 1.33, 17.94], [9.23, 5.33, 20.76], [6.92, 1.33, 20.76], [4.62, 5.33, 20.76], [2.31, 1.33, 20.76], [11.54, 6.66, 21.71], [9.23, 2.66, 21.71], [6.92, 6.66, 21.71], [4.62, 2.66, 21.71], [11.52, 6.65, 24.64], [9.23, 2.47, 24.51], [7.05, 6.75, 24.51], [4.44, 2.72, 24.51], [4.72, 7.87, 25.61], [11.37, 3.93, 25.61], [4.63, 0.14, 25.62], [6.9, 3.98, 25.0], [5.26, 7.92, 28.47], [11.13, 3.39, 28.46], [4.29, 0.58, 28.46], [6.9, 3.98, 27.74], [4.44, 4.95, 28.67], [7.26, 1.36, 28.66], [8.99, 5.59, 28.67], [2.94, 4.72, 42.96], [10.19, 5.1, 42.8], [10.19, 5.1, 40.84], [2.94, 4.72, 39.99], [10.85, 3.2, 38.58], [10.19, 5.1, 37.36], [2.94, 4.72, 35.99], [10.85, 3.19, 34.64], [10.2, 5.08, 33.4], [2.9, 4.74, 31.91], [10.83, 3.17, 31.12], [2.28, 1.29, 42.96], [9.53, 1.67, 42.8], [9.53, 1.68, 40.84], [2.28, 1.29, 39.99], [5.58, 7.76, 38.58], [9.53, 1.67, 37.36], [2.28, 1.29, 35.98], [5.58, 7.76, 34.64], [9.54, 1.66, 33.36], [2.28, 1.3, 31.94], [5.62, 7.76, 31.12], [8.87, 3.58, 42.96], [6.89, 3.95, 42.8], [6.9, 3.96, 40.84], [8.87, 3.58, 39.99], [7.56, 2.05, 38.58], [6.9, 3.96, 37.36], [8.87, 3.57, 35.98], [7.55, 2.06, 34.63], [6.9, 3.96, 33.36], [8.86, 3.54, 31.88], [7.52, 2.02, 31.16], [8.21, 0.15, 42.96], [6.23, 0.53, 42.8], [6.24, 0.53, 40.84], [8.21, 0.15, 39.99], [11.51, 6.62, 38.58], [6.24, 0.53, 37.36], [8.21, 0.15, 35.99], [11.51, 6.62, 34.64], [6.21, 0.54, 33.4], [8.22, 0.11, 31.91], [11.51, 6.62, 31.28], [5.57, 2.43, 42.96], [3.6, 2.81, 42.8], [3.6, 2.82, 40.84], [5.58, 2.44, 39.99], [4.26, 0.91, 38.58], [3.6, 2.82, 37.36], [5.58, 2.44, 35.98], [4.26, 0.92, 34.64], [3.59, 2.82, 33.36], [5.55, 2.47, 31.88], [4.24, 0.95, 31.12], [9.53, 7.0, 42.96], [7.55, 7.38, 42.8], [7.56, 7.38, 40.84], [9.53, 7.0, 39.99], [8.22, 5.48, 38.58], [7.56, 7.38, 37.36], [9.53, 7.0, 35.99], [8.22, 5.47, 34.63], [7.56, 7.39, 33.36], [9.57, 7.03, 31.91], [8.26, 5.47, 31.16], [6.23, 5.86, 42.96], [4.25, 6.24, 42.8], [4.26, 6.24, 40.84], [6.24, 5.86, 39.99], [4.92, 4.34, 38.58], [4.26, 6.24, 37.36], [6.25, 5.86, 35.98], [4.92, 4.34, 34.63], [4.28, 6.26, 33.4], [6.28, 5.87, 31.88], [4.91, 4.38, 31.16]], "relaxed_positions_A": [[2.31, 4.0, 7.44], [2.31, 1.56, 9.13], [4.42, 5.21, 9.14], [6.93, 1.34, 10.25], [9.44, 5.22, 9.14], [4.59, 2.68, 10.46], [6.93, 6.67, 9.8], [9.26, 2.68, 10.46], [11.54, 6.64, 10.45], [4.62, 2.66, 13.23], [6.92, 6.66, 13.23], [9.23, 2.66, 13.23], [11.54, 6.66, 13.23], [6.92, 4.0, 14.17], [4.62, 0.0, 14.17], [2.31, 4.0, 14.17], [0.0, 0.0, 14.17], [6.92, 4.0, 17.0], [4.62, 0.0, 17.0], [2.31, 4.0, 17.0], [0.0, 0.0, 17.0], [9.23, 5.33, 17.94], [6.92, 1.33, 17.94], [4.62, 5.33, 17.94], [2.31, 1.33, 17.94], [9.23, 5.33, 20.76], [6.92, 1.33, 20.76], [4.62, 5.33, 20.76], [2.31, 1.33, 20.76], [11.54, 6.66, 21.71], [9.23, 2.66, 21.71], [6.92, 6.66, 21.71], [4.62, 2.66, 21.71], [11.54, 6.65, 24.62], [9.27, 2.49, 24.5], [7.03, 6.75, 24.51], [4.46, 2.71, 24.51], [4.71, 7.89, 25.61], [11.41, 3.93, 25.59], [4.62, 0.11, 25.59], [6.93, 3.98, 25.03], [5.27, 8.0, 28.47], [11.33, 3.28, 28.43], [4.19, 0.57, 28.42], [6.97, 3.98, 27.77], [4.51, 4.99, 28.67], [7.18, 1.33, 28.68], [9.12, 5.57, 28.71], [2.93, 4.72, 42.97], [10.18, 5.1, 42.81], [10.18, 5.1, 40.85], [2.93, 4.72, 40.0], [10.84, 3.2, 38.59], [10.18, 5.1, 37.38], [2.93, 4.73, 36.0], [10.84, 3.2, 34.66], [10.19, 5.07, 33.42], [2.88, 4.74, 31.92], [10.83, 3.18, 31.14], [2.27, 1.29, 42.97], [9.52, 1.67, 42.81], [9.53, 1.68, 40.85], [2.27, 1.3, 40.0], [5.57, 7.77, 38.59], [9.52, 1.68, 37.38], [2.27, 1.3, 36.0], [5.57, 7.77, 34.66], [9.53, 1.66, 33.37], [2.27, 1.3, 31.95], [5.61, 7.77, 31.11], [8.86, 3.58, 42.97], [6.88, 3.96, 42.81], [6.89, 3.96, 40.85], [8.87, 3.58, 40.0], [7.55, 2.06, 38.59], [6.89, 3.96, 37.38], [8.86, 3.57, 36.0], [7.54, 2.07, 34.65], [6.89, 3.96, 33.37], [8.86, 3.55, 31.91], [7.51, 2.02, 31.17], [8.2, 0.15, 42.97], [6.22, 0.53, 42.81], [6.23, 0.54, 40.85], [8.21, 0.15, 40.0], [11.5, 6.62, 38.59], [6.23, 0.53, 37.38], [8.2, 0.15, 36.0], [11.5, 6.63, 34.68], [6.2, 0.55, 33.42], [8.2, 0.11, 31.94], [11.49, 6.63, 31.29], [5.57, 2.44, 42.97], [3.59, 2.82, 42.81], [3.59, 2.82, 40.85], [5.57, 2.44, 40.0], [4.25, 0.91, 38.59], [3.59, 2.82, 37.38], [5.57, 2.45, 36.0], [4.25, 0.92, 34.66], [3.59, 2.83, 33.39], [5.53, 2.46, 31.91], [4.23, 0.96, 31.15], [9.52, 7.0, 42.97], [7.54, 7.38, 42.81], [7.55, 7.39, 40.85], [9.52, 7.01, 40.0], [8.21, 5.48, 38.59], [7.55, 7.39, 37.38], [9.53, 7.0, 36.0], [8.21, 5.47, 34.65], [7.55, 7.39, 33.38], [9.55, 7.05, 31.94], [8.25, 5.48, 31.18], [6.22, 5.86, 42.97], [4.25, 6.24, 42.81], [4.25, 6.25, 40.85], [6.23, 5.86, 40.0], [4.91, 4.34, 38.59], [4.25, 6.24, 37.38], [6.23, 5.86, 36.0], [4.92, 4.35, 34.65], [4.28, 6.27, 33.41], [6.26, 5.88, 31.91], [4.89, 4.39, 31.16]], "largest_force_eV_per_A": 0.043}, "notes_on_the_results": {"warnings": ["CdTe's bare levels, and so the dipole, are those of its partly filled plane, and may be far from a real surface's. So may the line-up, where the crystals hardly bond.", "Zr₃Al₃C₅ has few states at its Fermi level, which its faces, strain or doping can therefore move, and it's calculated without spin–orbit coupling."]}, "run_times": ["structure search with the learned potential PET-MAD and D3 (125 atoms): 318 s on 16 vCPUs (AMD EPYC).", "r²SCAN+rVV10 potentials and edges of a bulk crystal in our DFT code (2 atoms): 4 s on 16 vCPUs (AMD EPYC).", "HSE06 band edges of a bulk crystal in our DFT code (2 atoms): 9 s on 16 vCPUs (AMD EPYC).", "r²SCAN+rVV10 relaxation of a slab in our DFT code, 7 runs (48 to 125 atoms): 75 to 427 s each on 16 vCPUs (Intel Xeon).", "r²SCAN+rVV10 single point of a slab in our DFT code, 3 runs (125 atoms): 312 to 1,459 s each on 60 vCPUs (AMD EPYC, Intel Xeon).", "r²SCAN+rVV10 single point of a slab in our DFT code, 4 runs (48 to 77 atoms): 136 to 727 s each on 16 vCPUs (Intel Xeon)."]}